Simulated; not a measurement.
{"formula": "RaAl2(CO3)2(OH)4·3H2O", "space_group": "P-1", "property": "Bader charges", "method": {"name": "r²SCAN+rVV10, with Bader's analysis of the density", "program": "our DFT code", "known_error": "In our tests on over 100 crystals, our DFT code's and VASP's mean charges of an element differed by 0.01 e in the median, and by about 0.3 e at most, in perchlorates, where our DFT code's match a calculation with all the electrons."}, "notes": ["Sites are numbered by element in the order of the structure's list, and are given only where an element's atoms differ by 0.05 e or more.", "A Bader charge is not an oxidation state: in a salt it's usually smaller, and in an alloy it also counts how the atoms share the space.", "Our own script averages the atoms' charges, and gives any maximum of the density on a bond between two like atoms of a non-metal or metalloid to those atoms.", "The values leave out spin–orbit coupling.", "The remaining notes are on the crystal's structure and ground state.", "Nearly all the compounds of Ra from which the hull is built are copies of like elements' compounds, so a missing competing phase is likelier than usual.", "The gap in r²SCAN+rVV10 is typically 20 to 30% too narrow, by our tests."], "values": {"mean_charges_e": {"Ra": 1.73, "Al": 2.6, "H": 0.63, "C": 2.36, "O": -1.38}, "charges_of_unlike_sites_e": {"H1": 0.62, "H2": 0.62, "H3": 0.65, "H4": 0.63, "H5": 0.62, "H6": 0.64, "H7": 0.63, "H8": 0.63, "H9": 0.59, "H10": 0.64, "O1": -1.31, "O2": -1.39, "O3": -1.37, "O4": -1.22, "O5": -1.49, "O6": -1.51, "O7": -1.5, "O8": -1.47, "O9": -1.33, "O10": -1.24, "O11": -1.31, "O12": -1.39, "O13": -1.39}, "mean_basin_volumes_Å3": {"Ra": 27.2, "Al": 3.2, "H": 1.8, "C": 3.0, "O": 14.9}}, "structure": {"cell": {"a": 5.656, "b": 9.619, "c": 10.305, "alpha": 115.4, "beta": 94.81, "gamma": 93.17}, "sites": [["Ra", "2i", 0.2264, 0.1403, 0.6669], ["Al", "1a", 0, 0, 0], ["Al", "1c", 0, 0.5, 0], ["Al", "1d", 0.5, 0, 0], ["Al", "1e", 0.5, 0.5, 0], ["H", "2i", 0.0508, 0.2188, 0.3995], ["H", "2i", 0.0953, 0.5238, 0.7068], ["H", "2i", 0.159, 0.742, 0.5021], ["H", "2i", 0.2038, 0.7897, 0.8076], ["H", "2i", 0.2467, 0.4227, 0.4123], ["H", "2i", 0.2357, 0.2834, -0.0006], ["H", "2i", 0.2544, 0.706, 0.9669], ["H", "2i", 0.2952, 0.2119, 0.1669], ["H", "2i", 0.3463, 0.5616, 0.6808], ["H", "2i", 0.4321, 0.3276, 0.4438], ["C", "2i", 0.277, 0.9585, 0.2267], ["C", "2i", 0.3076, 0.5915, 0.2737], ["O", "2i", 0.055, 0.8239, 0.5537], ["O", "2i", 0.07, 0.963, 0.1657], ["O", "2i", 0.0922, 0.5675, 0.2098], ["O", "2i", 0.1829, 0.5794, 0.6624], ["O", "2i", 0.2243, 0.8634, 0.9093], ["O", "2i", 0.2298, 0.3574, 0.9567], ["O", "2i", 0.2594, 0.6255, 1], ["O", "2i", 0.2727, 0.148, 0.0625], ["O", "2i", 0.2927, 0.9419, 0.3429], ["O", "2i", 0.3091, 0.3227, 0.3684], ["O", "2i", 0.3468, 0.6404, 0.4101], ["O", "2i", 0.4696, 0.97, 0.17], ["O", "2i", 0.4891, 0.5649, 0.2014]], "relaxed_in": "r²SCAN+rVV10", "starting_structure": "a guess, made by putting other elements into another crystal's structure, with its cell estimated from like compounds, by learned potentials and a fit to DFT's volumes"}, "ground_state": {"method": "r²SCAN+rVV10", "program": "our DFT code", "energy_above_hull_meV_per_atom": 0, "magnetic_order": "none"}, "run_times": {"this_property": ["Our DFT code, r²SCAN+rVV10 single point with Bader charges (56 atoms, 84 k-points): 53 s on 16 vCPUs (Intel Xeon)."]}}